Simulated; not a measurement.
{"formula": "La3Pd4Pt2Si6", "space_group": "P4mm", "property": "plasma frequency and Fermi velocity", "method": {"name": "r²SCAN", "program": "The DFT code and BoltzTraP2 26.3.1", "known_error": "In our tests on 28 metals, its plasma frequencies missed the measured ones by 13% in the median and were mostly too high, most of all in the magnets Fe and FeSn, at 1.7 and 2.6 times the measured."}, "notes": ["BoltzTraP2 interpolated the bands from 1856 irreducible k-points. The sums over the Fermi surface are at 300 K, without spin–orbit coupling. The plasma frequency is Drude's, unscreened. All electrons are taken to have one mean free path λ, which isn't calculated. Correlations that make electrons heavier are left out."], "values": {"plasma_frequency_eV": 4.3, "rms_fermi_velocity_1e5_m_per_s": 5.13, "resistivity_times_mean_free_path_1e-16_ohm_m2": 14.5, "lowest_plasma_frequency_eV": 2.21, "highest_plasma_frequency_eV": 5.04, "resistivity_times_mean_free_path_along_best_axis_1e-16_ohm_m2": 10.9, "resistivity_times_mean_free_path_along_worst_axis_1e-16_ohm_m2": 43.9}, "structure": {"cell": {"a": 4.304, "c": 29.699}, "sites": [["La", "1a", 0, 0, 0], ["La", "1a", 0, 0, 0.3325], ["La", "1a", 0, 0, 0.6662], ["La", "1b", 0.5, 0.5, 0.1632], ["La", "1b", 0.5, 0.5, 0.4961], ["La", "1b", 0.5, 0.5, 0.8297], ["Pd", "1a", 0, 0, 0.4544], ["Pd", "1a", 0, 0, 0.7881], ["Pd", "2c", 0.5, 0, 0.2479], ["Pd", "2c", 0.5, 0, 0.5816], ["Pd", "2c", 0.5, 0, 0.9152], ["Pt", "1a", 0, 0, 0.1214], ["Pt", "1b", 0.5, 0.5, 0.0417], ["Pt", "1b", 0.5, 0.5, 0.3743], ["Pt", "1b", 0.5, 0.5, 0.7079], ["Si", "1a", 0, 0, 0.205], ["Si", "1a", 0, 0, 0.539], ["Si", "1a", 0, 0, 0.8727], ["Si", "1b", 0.5, 0.5, 0.2909], ["Si", "1b", 0.5, 0.5, 0.6245], ["Si", "1b", 0.5, 0.5, 0.9581], ["Si", "2c", 0.5, 0, 0.0816], ["Si", "2c", 0.5, 0, 0.4144], ["Si", "2c", 0.5, 0, 0.7481]], "relaxed_in": "r²SCAN", "starting_structure": "a guess, made by putting other elements into another crystal's structure, and relaxing or resizing it with learned potentials"}, "ground_state": {"method": "r²SCAN", "program": "dft", "energy_above_hull_meV_per_atom": 9, "magnetic_order": "none"}, "notes_on_the_results": {"notes": ["The plasma frequency is 5.04 eV in the ab plane and 2.21 along c, with a root mean square of 4.30. On their own k-mesh, these sums have 0.49 states per eV and atom at the Fermi level.", "The resistivity times λ is 10.9 × 10⁻¹⁶ Ω m² in the ab plane and 43.9 along c, with a harmonic mean of 14.5."]}, "run_times": {"this_property": ["r²SCAN single point with band energies, 15 runs (30 atoms, 98 k-points): from 64 s (bands at 25 k-points) to 14 min (bands at 464 k-points) on 16 vCPUs (Intel Xeon), summing to 96 min.", "BoltzTraP2, band interpolation and Boltzmann transport, 6 runs (30 atoms, 19 bands): from 2 s (25 irreducible k-points) to 21 s (1,856 irreducible k-points) on 4 vCPUs (AMD EPYC), summing to 39 s.", "Together these used 26 vCPU-hours."]}}